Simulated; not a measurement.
{"material": "I4/mmm Y₂BiO₂(101) on Pmn2₁ Ag₃PSe₄(010)", "family": "metals on semiconductors and insulators", "design": {"substrate": "Ag3PSe4", "film": "Y2BiO2", "fit": 1}, "method": "One abrupt interface between two stoichiometric slabs in vacuum, at 0 K, with the film strained to the substrate. Indices are on the axes of each space group's standard setting. Each crystal was relaxed beforehand in r²SCAN+rVV10 in VASP. The learned potential PET-MAD ranked its faces and endings, and with D3 chose the arrangement, and but for magnetic metals and some other magnets set the film's thinning and inner displacements and each slab's far face, which DFT holds as they are. r²SCAN+rVV10 in our DFT code (PAW, 480 eV, dipole correction) relaxed up to 6 Å on each side of the interface, and the same atoms of each slab alone, for up to three pairs of endings. The values are those of the pair with the highest work of separation less the cost of its two cuts, which is the potential's less what the bare slabs gain in DFT. Band edges are those of the unstrained bulk crystals in HSE06, plus any spin–orbit shift from r²SCAN in VASP, lined up by the atoms' potentials in each slab's middle, and followed to the interface along any field there.", "check_against_measurements": {"summary": "The barriers were compared with published measurements on 249 pairs, whatever face was measured and with a pair's two barriers related by its measured gap, and were 0.45 eV off for electrons and 0.53 for holes (root mean square), with the largest misses on wide gaps. Their differences between two substrates under one metal beat predicting none, though for electrons only narrowly without the gaps of over 5 eV, but those between two metals on one substrate didn't: they were 0.44 eV off against 0.38, though 70% of those measured at 0.2 eV or more had the right sign. The works were compared with those of 62 pairs, mostly from liquid drops on ceramics or glass and then raised by 28% (the median by which the solid metals' calculated surface energies exceed their liquids' measured surface tensions), and were 0.76 J/m² too high on average, most of all on nitrides, SiC and diamond, and their differences were worse than predicting none (1.04 against 0.54 J/m²). The dipole is unchecked. Where two metals' barriers were calculated to differ by 0.65 eV or more, the measured difference was typically a third of that, so a ranking of metals is the calculation's, and may not hold in real contacts. The 25 electron barriers that were calculated at 0.6 eV or less, with 1.5 eV or more for holes, were 0.5 eV too low on average. About a fifth of the library was added after this comparison: most of its magnets, ordered alloys and semimetals, every crystal of over 24 atoms, and those with Pr, Nd or a noble gas. Eleven electron barriers with those metals, seven of them Cr's, were then 0.77 eV off, or 0.43 without Cr on BN, which was 2.2 eV too low. Three more were stopped unfinished.", "properties": {"electron barrier": {"bar": "missed, with an error in a change of substrate of 0.63 eV, against a bar of 0.40 and 1.31 for predicting no change", "least_change_taken_as_resolved": "0.65 eV"}, "hole barrier": {"bar": "missed, with an error in a change of substrate of 0.80 eV, against a bar of 0.40 and 1.71 for predicting no change", "least_change_taken_as_resolved": "0.8 eV"}}, "failed": {"a barrier's change between two metals on one substrate": "an error of 0.44 eV, against a bar of 0.40 and 0.38 for predicting no change", "work of separation": "an error in a change of 1.04 J/m², against a bar of 0.45 and 0.54 for predicting no change"}}, "known_limit": "Against measurements of liquid metals on crystals with a gap, this method's works of separation did worse than predicting no change. They are those of ideal, clean faces, and can be many times the measured ones, above all on diamond, SiC and nitrides.", "warnings": ["Nothing tests how far the two crystals would react in time, or whether this interface could be grown. Other faces, endings or oxygen contents can give very different values."], "caution": "Some of these results are doubtful; see the notes after them.", "substrate": {"formula": "Ag3PSe4", "space_group": "Pmn2_1", "lattice_lengths_A": [7.972, 7.166, 6.817], "face": "(010)", "cells_in_the_ending": 1, "outer_planes_before_relaxing": "Se₂, Ag₂ at 0.3 Å, PSe at 1.1 Å, Ag at 1.4 Å", "on_the_relaxed_bare_face": "each element's outermost atom lies at a depth of 0.0 Å for Se, 1.1 Å for Ag and 1.2 Å for P", "hse06_gap_eV": 1.33, "r2scan_rvv10_gap_without_spin_orbit_coupling_eV": 0.7, "spin_orbit_coupling_included": true, "bare_ionisation_energy_eV": 5.78, "bare_electron_affinity_eV": 4.45}, "film": {"formula": "Y2BiO2", "space_group": "I4/mmm", "lattice_lengths_A": [3.855, 3.855, 13.401], "face": "(101)", "cells_in_the_ending": 1, "outer_planes_before_relaxing": "O, Y at 0.3 Å, Y at 1.5 Å, O at 1.9 Å", "on_the_relaxed_bare_face": "each element's outermost atom lies at a depth of 0.0 Å for O, 0.4 Å for Y and 2.4 Å for Bi", "note": "The lattice lengths are the unstrained crystal's, and the bare levels the strained film's.", "bare_work_function_eV": 2.29}, "fit": "4 cells of Y₂BiO₂(101) on 2 of Ag₃PSe₄(010), with [010] along [100], in 108.7 Å² and 208 atoms; the film is strained by +3.4% and −2.2% in the plane and −1.4% along its normal", "values": {"electron_barrier_eV": 0.62, "hole_barrier_eV": 0.7, "work_of_separation_J_per_m2": 1.6, "shortest_distance_across_A": 2.5, "interface_dipole_eV": -2.79}, "standard_errors": {}, "definitions": {"electron_barrier_eV": "The substrate's conduction edge less the Fermi level.", "hole_barrier_eV": "The Fermi level less the substrate's valence edge.", "work_of_separation_J_per_m2": "The energy to part the interface into two relaxed slabs, with the film still strained.", "shortest_distance_across_A": "The shortest distance between an atom of the substrate and one of the film.", "interface_dipole_eV": "How far joining raises the film's levels against the substrate's, from where a common vacuum level puts them."}, "search": ["the learned potential PET-MAD, with D3's dispersion, relaxed 48 placings of 3 pairs of endings, and has a work of separation of 1.76 J/m² for this one", "Ag₃PSe₄ ends, before relaxing and in one cell of its face, in Se₂, Ag₂ at 0.3 Å, PSe at 1.1 Å, Ag at 1.4 Å", "Y₂BiO₂ ends, before relaxing and in one cell of its face, in O, Y at 0.3 Å, Y at 1.5 Å, O at 1.9 Å"], "other_endings": ["in the same DFT with Y₂BiO₂ ending in Y, O at 0.3 Å, Bi at 1.2 Å, O at 2.2 Å, which ranks 0.80 J/m² behind: electron barrier −0.03 eV, hole barrier 1.36 eV, dipole −1.81 eV and work of separation 0.87 J/m², with a bare work function of 2.61 eV for Y₂BiO₂ and Y–Se nearest across (its joined cell's furthest atom, of Ag, moved 1.65 Å; less sure, for charge in r²SCAN's own bands, a negative barrier, a rearranged joined cell and the start of a reaction or of mixing)", "in the same DFT with Y₂BiO₂ ending in Bi, O at 0.9 Å, Y at 1.2 Å, Y at 2.5 Å, which ranks 0.99 J/m² behind: electron barrier 0.42 eV, hole barrier 0.91 eV, dipole −1.07 eV and work of separation 0.61 J/m², with a bare work function of 3.80 eV for Y₂BiO₂ and O–Se nearest across (its joined cell's furthest atom, of Y, moved 1.07 Å)"], "bonding": "shortest distance across 2.50 Å (O–Ag, the film's atom first); contacts within 1.17 times their covalent radii and 0.7 Å of both atoms' shortest: Y–Se 18.4 per nm² at 2.86–3.31 Å, Bi–Se 1.8 per nm² at 3.06 Å", "structure": {"cell_A": [[0.0, 7.972, 0.0], [-13.635, 0.0, 0.0], [0.0, 0.0, 56.0]], "symbols": "Se Se Ag Ag Se P Ag Se Se Ag P Se Ag Ag Se Se Se Se Ag Ag Se P Ag Se Se Ag P Se Ag Ag Se Se Se Se Ag Ag Se P Ag Se Se Ag P Se Ag Ag Se Se Se Se Ag Ag Se P Ag Se Se Ag P Se Ag Ag Se Se Se Se Ag Ag Se P Ag Se Se Ag P Se Ag Ag Se Se Se Se Ag Ag Se P Ag Se Se Ag P Se Ag Ag Se Se Se Se Ag Ag Se P Ag Se Se Ag P Se Ag Ag Se Se Se Se Ag Ag Se P Ag Se Se Ag P Se Ag Ag Se Se Bi O Y Y O Bi O Y Y O Bi O Y Y O Bi O Y Y O Bi O Y Y O Bi O Y Y O Bi O Y Y O Bi O Y Y O Bi O Y Y O Bi O Y Y O Bi O Y Y O Bi O Y Y O Bi O Y Y O Bi O Y Y O Bi O Y Y O Bi O Y Y O", "substrate_atoms": 128, "positions_from_the_learned_potential_A": [[-2.99, 1.78, 7.6], [-2.99, 6.2, 7.59], [-0.74, 2.12, 8.74], [-0.74, 5.84, 8.73], [-5.91, 7.96, 8.58], [-3.68, 0.0, 8.74], [-3.15, 3.99, 9.1], [-6.02, 3.98, 9.63], [-2.76, 0.0, 10.8], [-0.02, 7.97, 11.07], [-0.2, 3.99, 11.61], [-2.43, 3.98, 11.63], [-3.81, 1.81, 12.36], [-3.81, 6.17, 12.36], [-6.35, 2.17, 12.69], [-6.35, 5.8, 12.69], [-2.94, 1.82, 14.9], [-2.94, 6.16, 14.9], [-0.4, 2.18, 15.23], [-0.4, 5.79, 15.23], [-5.84, 0.0, 15.98], [-3.62, 0.0, 16.02], [-3.41, 3.99, 16.34], [-6.1, 3.99, 16.72], [-2.69, 0.0, 18.04], [-0.0, 0.0, 18.41], [-0.21, 3.99, 18.74], [-2.43, 3.99, 18.78], [-3.81, 1.81, 19.53], [-3.81, 6.17, 19.53], [-6.35, 2.17, 19.86], [-6.35, 5.8, 19.86], [-2.94, 1.82, 22.07], [-2.94, 6.16, 22.07], [-0.4, 2.18, 22.39], [-0.4, 5.79, 22.39], [-5.84, 0.0, 23.14], [-3.62, 0.0, 23.19], [-3.41, 3.99, 23.51], [-6.1, 3.99, 23.89], [-2.69, 0.0, 25.2], [-0.0, 0.0, 25.58], [-0.21, 3.99, 25.9], [-2.43, 3.99, 25.95], [-3.81, 1.81, 26.69], [-3.81, 6.17, 26.69], [-6.35, 2.17, 27.02], [-6.35, 5.8, 27.02], [-2.94, 1.82, 29.23], [-2.94, 6.16, 29.23], [-0.4, 2.18, 29.56], [-0.4, 5.79, 29.56], [-5.91, 7.95, 30.45], [-3.63, 0.0, 30.35], [-2.76, 3.89, 30.84], [-5.54, 4.01, 30.36], [-3.04, 7.89, 32.56], [-0.16, 7.13, 32.73], [-12.63, 3.93, 32.59], [-1.2, 4.62, 32.76], [-4.34, 2.15, 33.19], [-5.27, 6.4, 33.11], [-6.29, 0.97, 35.38], [-6.37, 5.11, 35.65], [-9.81, 1.78, 7.6], [-9.8, 6.2, 7.59], [-7.55, 2.12, 8.74], [-7.55, 5.84, 8.73], [-12.72, 7.96, 8.58], [-10.5, 0.0, 8.74], [-9.96, 3.99, 9.1], [-12.84, 3.98, 9.63], [-9.58, 0.0, 10.8], [-6.84, 7.97, 11.07], [-7.02, 3.99, 11.61], [-9.25, 3.98, 11.63], [-10.62, 1.81, 12.36], [-10.62, 6.17, 12.36], [-13.17, 2.17, 12.69], [-13.17, 5.8, 12.69], [-9.76, 1.82, 14.9], [-9.76, 6.16, 14.9], [-7.22, 2.18, 15.23], [-7.22, 5.79, 15.23], [-12.66, 0.0, 15.98], [-10.44, 0.0, 16.02], [-10.23, 3.99, 16.34], [-12.91, 3.99, 16.72], [-9.51, 0.0, 18.04], [-6.82, 0.0, 18.41], [-7.03, 3.99, 18.74], [-9.25, 3.99, 18.78], [-10.62, 1.81, 19.53], [-10.62, 6.17, 19.53], [-13.17, 2.17, 19.86], [-13.17, 5.8, 19.86], [-9.76, 1.82, 22.07], [-9.76, 6.16, 22.07], [-7.22, 2.18, 22.39], [-7.22, 5.79, 22.39], [-12.66, 0.0, 23.14], [-10.44, 0.0, 23.19], [-10.23, 3.99, 23.51], [-12.91, 3.99, 23.89], [-9.51, 0.0, 25.2], [-6.82, 0.0, 25.58], [-7.03, 3.99, 25.9], [-9.25, 3.99, 25.95], [-10.62, 1.81, 26.69], [-10.62, 6.17, 26.69], [-13.17, 2.17, 27.02], [-13.17, 5.8, 27.02], [-9.76, 1.82, 29.23], [-9.76, 6.16, 29.23], [-7.22, 2.18, 29.56], [-7.22, 5.79, 29.56], [-12.72, 0.03, 30.46], [-10.44, 7.97, 30.35], [-9.6, 4.1, 30.86], [-12.36, 3.97, 30.37], [-9.85, 0.1, 32.55], [-6.99, 0.82, 32.72], [-5.8, 4.04, 32.57], [-8.01, 3.36, 32.75], [-12.16, 1.55, 33.08], [-11.11, 5.79, 33.17], [-13.19, 2.95, 35.68], [-13.1, 7.08, 35.37], [-2.86, 3.04, 48.41], [-12.97, 3.05, 48.36], [-0.23, 1.06, 48.17], [-4.82, 1.05, 46.64], [-5.88, 3.05, 46.38], [-2.18, 3.05, 45.42], [-5.43, 1.06, 44.5], [-13.26, 1.06, 44.22], [-3.84, 1.06, 42.96], [-4.85, 3.04, 42.68], [-1.22, 3.04, 41.76], [-4.4, 1.04, 40.83], [-5.41, 3.02, 40.55], [-2.91, 1.04, 39.23], [-3.94, 3.02, 38.92], [-0.37, 3.02, 38.55], [-3.39, 1.04, 37.08], [-4.43, 3.02, 36.73], [-1.86, 1.03, 35.55], [-2.85, 2.98, 35.25], [-9.68, 5.04, 48.41], [-6.16, 5.04, 48.36], [-7.05, 3.05, 48.17], [-11.63, 3.05, 46.64], [-12.7, 5.04, 46.38], [-9.0, 5.04, 45.42], [-12.25, 3.05, 44.5], [-6.44, 3.05, 44.22], [-10.66, 3.06, 42.96], [-11.67, 5.04, 42.68], [-8.04, 5.03, 41.76], [-11.22, 3.04, 40.83], [-12.23, 5.02, 40.55], [-9.73, 3.05, 39.22], [-10.75, 5.03, 38.92], [-7.18, 5.04, 38.55], [-10.22, 3.06, 37.07], [-11.24, 5.03, 36.73], [-8.63, 3.06, 35.55], [-9.67, 5.06, 35.24], [-2.86, 7.03, 48.41], [-12.97, 7.03, 48.36], [-0.23, 5.04, 48.17], [-4.82, 5.04, 46.64], [-5.88, 7.04, 46.38], [-2.18, 7.03, 45.42], [-5.43, 5.04, 44.5], [-13.26, 5.04, 44.22], [-3.84, 5.05, 42.96], [-4.85, 7.03, 42.68], [-1.22, 7.02, 41.76], [-4.4, 5.03, 40.83], [-5.41, 7.01, 40.55], [-2.92, 5.01, 39.22], [-3.92, 7.01, 38.93], [-0.37, 7.02, 38.55], [-3.4, 4.99, 37.07], [-4.38, 7.0, 36.74], [-1.82, 4.99, 35.55], [-2.75, 6.99, 35.32], [-9.68, 1.05, 48.41], [-6.16, 1.06, 48.36], [-7.05, 7.04, 48.17], [-11.63, 7.03, 46.64], [-12.7, 1.06, 46.38], [-9.0, 1.05, 45.42], [-12.25, 7.03, 44.5], [-6.44, 7.04, 44.22], [-10.66, 7.04, 42.96], [-11.67, 1.05, 42.68], [-8.04, 1.04, 41.76], [-11.22, 7.02, 40.83], [-12.23, 1.03, 40.55], [-9.73, 7.01, 39.22], [-10.74, 1.05, 38.92], [-7.19, 1.03, 38.56], [-10.2, 7.01, 37.08], [-11.19, 1.05, 36.74], [-8.68, 7.02, 35.54], [-9.57, 1.06, 35.32]], "relaxed_positions_A": [[-2.99, 1.78, 7.6], [-2.99, 6.2, 7.59], [-0.74, 2.12, 8.74], [-0.74, 5.84, 8.73], [-5.91, 7.96, 8.58], [-3.68, 0.0, 8.74], [-3.15, 3.99, 9.1], [-6.02, 3.98, 9.63], [-2.76, 0.0, 10.8], [-0.02, 7.97, 11.07], [-0.2, 3.99, 11.61], [-2.43, 3.98, 11.63], [-3.81, 1.81, 12.36], [-3.81, 6.17, 12.36], [-6.35, 2.17, 12.69], [-6.35, 5.8, 12.69], [-2.94, 1.82, 14.9], [-2.94, 6.16, 14.9], [-0.4, 2.18, 15.23], [-0.4, 5.79, 15.23], [-5.84, 0.0, 15.98], [-3.62, 0.0, 16.02], [-3.41, 3.99, 16.34], [-6.1, 3.99, 16.72], [-2.69, 0.0, 18.04], [-0.0, 0.0, 18.41], [-0.21, 3.99, 18.74], [-2.43, 3.99, 18.78], [-3.81, 1.81, 19.53], [-3.81, 6.17, 19.53], [-6.35, 2.17, 19.86], [-6.35, 5.8, 19.86], [-2.94, 1.82, 22.07], [-2.94, 6.16, 22.07], [-0.4, 2.18, 22.39], [-0.4, 5.79, 22.39], [-5.84, 0.0, 23.14], [-3.62, 0.0, 23.19], [-3.41, 3.99, 23.51], [-6.1, 3.99, 23.89], [-2.69, 0.0, 25.2], [-0.0, 0.0, 25.58], [-0.21, 3.99, 25.9], [-2.43, 3.99, 25.95], [-3.81, 1.81, 26.69], [-3.81, 6.17, 26.69], [-6.35, 2.17, 27.02], [-6.35, 5.8, 27.02], [-2.94, 1.82, 29.23], [-2.94, 6.16, 29.23], [-0.4, 2.18, 29.56], [-0.4, 5.79, 29.56], [-5.89, 7.97, 30.45], [-3.62, 0.01, 30.34], [-2.83, 3.86, 30.91], [-5.56, 4.01, 30.39], [-3.01, 7.94, 32.53], [0.04, 7.14, 32.81], [-12.64, 3.9, 32.62], [-1.19, 4.69, 32.72], [-4.25, 2.27, 33.19], [-5.2, 6.4, 32.99], [-6.33, 0.94, 35.47], [-6.46, 5.03, 35.86], [-9.81, 1.78, 7.6], [-9.8, 6.2, 7.59], [-7.55, 2.12, 8.74], [-7.55, 5.84, 8.73], [-12.72, 7.96, 8.58], [-10.5, 0.0, 8.74], [-9.96, 3.99, 9.1], [-12.84, 3.98, 9.63], [-9.58, 0.0, 10.8], [-6.84, 7.97, 11.07], [-7.02, 3.99, 11.61], [-9.25, 3.98, 11.63], [-10.62, 1.81, 12.36], [-10.62, 6.17, 12.36], [-13.17, 2.17, 12.69], [-13.17, 5.8, 12.69], [-9.76, 1.82, 14.9], [-9.76, 6.16, 14.9], [-7.22, 2.18, 15.23], [-7.22, 5.79, 15.23], [-12.66, 0.0, 15.98], [-10.44, 0.0, 16.02], [-10.23, 3.99, 16.34], [-12.91, 3.99, 16.72], [-9.51, 0.0, 18.04], [-6.82, 0.0, 18.41], [-7.03, 3.99, 18.74], [-9.25, 3.99, 18.78], [-10.62, 1.81, 19.53], [-10.62, 6.17, 19.53], [-13.17, 2.17, 19.86], [-13.17, 5.8, 19.86], [-9.76, 1.82, 22.07], [-9.76, 6.16, 22.07], [-7.22, 2.18, 22.39], [-7.22, 5.79, 22.39], [-12.66, 0.0, 23.14], [-10.44, 0.0, 23.19], [-10.23, 3.99, 23.51], [-12.91, 3.99, 23.89], [-9.51, 0.0, 25.2], [-6.82, 0.0, 25.58], [-7.03, 3.99, 25.9], [-9.25, 3.99, 25.95], [-10.62, 1.81, 26.69], [-10.62, 6.17, 26.69], [-13.17, 2.17, 27.02], [-13.17, 5.8, 27.02], [-9.76, 1.82, 29.23], [-9.76, 6.16, 29.23], [-7.22, 2.18, 29.56], [-7.22, 5.79, 29.56], [-12.71, -0.0, 30.46], [-10.43, 7.96, 30.34], [-9.65, 4.11, 30.91], [-12.37, 3.96, 30.39], [-9.82, 0.04, 32.53], [-6.8, 0.84, 32.8], [-5.82, 4.08, 32.61], [-8.01, 3.3, 32.72], [-12.02, 1.57, 32.99], [-11.05, 5.7, 33.19], [-13.28, 3.0, 35.87], [-13.15, 7.1, 35.47], [-2.83, 3.03, 48.53], [-12.95, 3.04, 48.48], [-0.21, 1.05, 48.29], [-4.79, 1.05, 46.76], [-5.86, 3.04, 46.5], [-2.16, 3.04, 45.55], [-5.41, 1.05, 44.62], [-13.23, 1.05, 44.34], [-3.82, 1.06, 43.08], [-4.83, 3.04, 42.8], [-1.2, 3.03, 41.88], [-4.38, 1.04, 40.95], [-5.39, 3.02, 40.67], [-2.98, 1.03, 39.26], [-4.02, 3.01, 38.95], [-0.43, 3.02, 38.82], [-3.37, 1.03, 37.09], [-4.43, 3.01, 36.74], [-1.9, 1.02, 35.48], [-2.9, 2.97, 35.2], [-9.65, 5.03, 48.53], [-6.13, 5.03, 48.48], [-7.03, 3.04, 48.29], [-11.61, 3.04, 46.76], [-12.68, 5.03, 46.5], [-8.97, 5.03, 45.55], [-12.22, 3.04, 44.62], [-6.42, 3.04, 44.34], [-10.63, 3.05, 43.08], [-11.64, 5.03, 42.8], [-8.01, 5.02, 41.88], [-11.2, 3.03, 40.95], [-12.2, 5.01, 40.67], [-9.8, 3.04, 39.26], [-10.83, 5.03, 38.95], [-7.25, 5.02, 38.82], [-10.2, 3.06, 37.09], [-11.25, 5.03, 36.74], [-8.67, 3.05, 35.49], [-9.71, 5.06, 35.2], [-2.83, 7.02, 48.53], [-12.95, 7.03, 48.48], [-0.21, 5.03, 48.29], [-4.79, 5.03, 46.76], [-5.86, 7.03, 46.5], [-2.16, 7.02, 45.55], [-5.41, 5.03, 44.62], [-13.23, 5.04, 44.34], [-3.82, 5.04, 43.08], [-4.83, 7.02, 42.8], [-1.2, 7.02, 41.88], [-4.38, 5.02, 40.95], [-5.39, 7.0, 40.67], [-2.99, 5.0, 39.26], [-4.0, 7.0, 38.95], [-0.45, 7.01, 38.84], [-3.38, 4.97, 37.08], [-4.39, 6.98, 36.75], [-1.86, 4.98, 35.48], [-2.79, 6.99, 35.3], [-9.65, 1.04, 48.53], [-6.13, 1.05, 48.48], [-7.03, 7.03, 48.29], [-11.61, 7.02, 46.76], [-12.68, 1.05, 46.5], [-8.97, 1.05, 45.55], [-12.22, 7.03, 44.62], [-6.42, 7.03, 44.34], [-10.63, 7.03, 43.08], [-11.64, 1.04, 42.8], [-8.01, 1.04, 41.88], [-11.2, 7.02, 40.95], [-12.2, 1.02, 40.67], [-9.8, 7.01, 39.26], [-10.82, 1.04, 38.96], [-7.26, 1.02, 38.84], [-10.19, 7.01, 37.09], [-11.21, 1.06, 36.75], [-8.72, 7.01, 35.48], [-9.61, 1.05, 35.3]], "largest_force_eV_per_A": 0.032}, "notes_on_the_results": {"warnings": ["The joined cell has rearranged, moving an atom of Se in Ag₃PSe₄ by 1.9 Å, and another search could end elsewhere.", "The crystals have begun to react or mix, and the values include that. These atoms have lost at least half of their shortest bonds to their own crystal, and are bonded to the other: 2 Ag of Ag₃PSe₄ (from Se to Y) and 4 Se of Ag₃PSe₄ (from P to Y)."]}, "run_times": ["structure search with the learned potential PET-MAD and D3 (208 atoms): 460 s on 16 vCPUs (AMD EPYC).", "r²SCAN+rVV10 potentials and edges of a bulk crystal in our DFT code (16 atoms): 12 s on 16 vCPUs (AMD EPYC).", "HSE06 band edges of a bulk crystal in our DFT code (16 atoms): 16 s on 16 vCPUs (AMD EPYC).", "r²SCAN+rVV10 relaxation of a slab in our DFT code, 7 runs (80 to 208 atoms): 70 to 1,741 s each on 16 vCPUs (AMD EPYC, Intel Xeon).", "r²SCAN+rVV10 single point of a slab in our DFT code, 3 runs (208 atoms): 735 to 756 s each on 60 vCPUs (AMD EPYC, Intel Xeon).", "r²SCAN+rVV10 single point of a slab in our DFT code, 4 runs (80 to 128 atoms): 113 to 452 s each on 16 vCPUs (Intel Xeon)."]}